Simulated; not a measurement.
{"formula": "NiIr2Te4", "space_group": "Fd-3m", "property": "orbital make-up of the electronic states", "method": {"name": "r²SCAN, with Löwdin's projections of the states", "program": "our DFT code", "known_error": "In our tests on 61 crystals, our DFT code and VASP agreed within 0.05 eV on a centre and 1 point on a share nine times in ten, but another choice of orbitals often changes a share by 10 to 60% of itself, and typically moves a centre by 0.1 eV, or by 0.3 for an early metal's d and 0.7 for a metal's p."}, "notes": ["Our DFT code projects the states on free atoms' orbitals, made orthogonal by Löwdin's method, and our own script averages over energy, so counts and shares are approximate.", "A shell's centre is the mean energy of the middle 80% of its filled states, over all its element's atoms, and its marks are the means around their 10% and 90% points. Its count includes its share of the bonds, so a formally empty shell has one too.", "Energies are from the Fermi level, and states are counted down to −12 eV, or −17 for Te 5s and Te 5p. A shell may have gaps between its marks, so its centre is a mean and needn't be a level. Weight in a distant band can pull a mark far out, and the centre too.", "Densities of states are of both spins, and are converged to about 5%, except beside narrow peaks and in dips. Those at the Fermi level are averaged over about 0.1 eV, so beside a steep edge they take in its tail.", "The rest of the states lies in shells that aren't named, such as most elements' outer s, or in no orbital, as between the atoms. Most metals' empty p shells aren't projected on, so their neighbours' counts and shares take in part of that weight.", "These states are calculated without spin–orbit coupling, which would split Ir 5d and Te 5p."], "values": {"filled_shells": {"Ir 5d": {"electrons_per_atom": 8.0, "centre_eV": -3.03, "lower_mark_eV": -5.3, "upper_mark_eV": -1.3}, "Ni 3d": {"electrons_per_atom": 9.0, "centre_eV": -1.7, "lower_mark_eV": -3.3, "upper_mark_eV": -0.8}, "Te 5s": {"electrons_per_atom": 1.8, "centre_eV": -12.21, "lower_mark_eV": -13.2, "upper_mark_eV": -8.4}, "Te 5p": {"electrons_per_atom": 4.1, "centre_eV": -4.09, "lower_mark_eV": -6.3, "upper_mark_eV": -1.2}}, "states_at_the_fermi_level_per_eV_per_atom": 0.24, "mean_states_per_eV_per_atom_in_ranges_from_the_fermi_level": {"−1.5 to 0 eV": 0.75, "−0.3 to 0 eV": 0.14, "0 to 0.3 eV": 0.52, "0 to 1.5 eV": 0.33}, "shares_at_the_fermi_level_percent": {"Te 5p": 55, "Ni 3d": 20, "Ir 5d": 20, "Te 5s": 1, "the rest": 4}, "states_at_the_fermi_level_per_eV_per_atom_of_its_element": {"Ir 5d": 0.17, "Ni 3d": 0.35, "Te 5s": 0.005, "Te 5p": 0.23}}, "structure": {"origin_choice": 2, "cell": {"a": 10.88}, "sites": [["Ir", "16c", 0, 0, 0], ["Ni", "8b", 0.375, 0.375, 0.375], ["Te", "32e", 0.2441, 0.2441, 0.2441]], "relaxed_in": "r²SCAN", "starting_structure": "a guess, made by putting other elements into a known structure and scaling its cell"}, "ground_state": {"method": "r²SCAN", "program": "our DFT code", "energy_above_hull_meV_per_atom": 2, "magnetic_order": "none"}, "notes_on_the_results": {"notes": ["Within 1.5 eV of the Fermi level the density of states, per eV and atom and averaged over about 0.1 eV, is highest (1.79) at the lower end of that range. Within 1.5 eV of the Fermi level it is lowest (0.041) at +0.80 eV."]}, "run_times": {"this_property": ["Our DFT code, r²SCAN single point with density of states (14 atoms, 6×6×6 k-mesh, 11×11×11 k-mesh for the density of states): 23 s on 16 vCPUs (Intel Xeon)."]}}